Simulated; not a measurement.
{"formula": "PbCr5S8", "space_group": "C2/m", "property": "orbital make-up of the electronic states", "method": {"name": "r²SCAN, with Löwdin's projections of the states", "program": "our DFT code", "known_error": "In our tests on 61 crystals, our DFT code and VASP agreed within 0.05 eV on a centre and 1 point on a share nine times in ten, but another choice of orbitals often changes a share by 10 to 60% of itself, and typically moves a centre by 0.1 eV, or by 0.3 for an early metal's d and 0.7 for a metal's p."}, "notes": ["Our DFT code projects the states on free atoms' orbitals, made orthogonal by Löwdin's method, and our own script averages over energy, so counts and shares are approximate.", "A shell's centre is the mean energy of the middle 80% of its filled states, over all its element's atoms, and its marks are the means around their 10% and 90% points. Its count includes its share of the bonds, so a formally empty shell has one too.", "Energies are from the Fermi level, and states are counted down to −17 eV. A shell may have gaps between its marks, so its centre is a mean and needn't be a level. Weight in a distant band can pull a mark far out, and the centre too.", "Densities of states are of both spins, and are converged to about 5%, except beside narrow peaks and in dips. Those at the Fermi level are averaged over about 0.1 eV, so beside a steep edge they take in its tail.", "The rest of the states lies in shells that aren't named, such as most elements' outer s, or in no orbital, as between the atoms. Most metals' empty p shells aren't projected on, so their neighbours' counts and shares take in part of that weight.", "These states are calculated without spin–orbit coupling, which would split Pb 6p.", "The remaining notes are on the crystal's structure and ground state.", "Without a U, r²SCAN can turn an insulating sulfide or selenide with moments into a metal, as r²SCAN did GaV₄S₈ in our tests, though most such metals had no gap in HSE06 either.", "r²SCAN can give a metal moments that are too large, or that the real one lacks, and can choose the wrong order.", "r²SCAN's large moments on Cr made several metals' volumes over 5% too large in our tests."], "caution": "The crystal's structure or ground state is in some doubt; see the notes after the results.", "values": {"filled_shells": {"Pb 6s": {"electrons_per_atom": 1.9, "centre_eV": -8.51, "lower_mark_eV": -9.8, "upper_mark_eV": -4.0}, "Pb 6p": {"electrons_per_atom": 1.7, "centre_eV": null, "lower_mark_eV": null, "upper_mark_eV": -0.7}, "Cr 3d": {"electrons_per_atom": 4.7, "centre_eV": -3.44, "lower_mark_eV": -6.7, "upper_mark_eV": -1.9}, "S 3p": {"electrons_per_atom": 4.7, "centre_eV": -4.32, "lower_mark_eV": -6.4, "upper_mark_eV": -2.1}}, "states_at_the_fermi_level_per_eV_per_atom": 0.22, "mean_states_per_eV_per_atom_in_ranges_from_the_fermi_level": {"−1.5 to 0 eV": 0.083, "−0.3 to 0 eV": 0.074, "0 to 0.3 eV": 0.41, "0 to 1.5 eV": 0.7}, "shares_at_the_fermi_level_percent": {"Cr 3d": 61, "S 3p": 16, "Pb 6p": 13, "Pb 6s": 1, "the rest": 9}, "states_at_the_fermi_level_per_eV_per_atom_of_its_element": {"Pb 6s": 0.029, "Pb 6p": 0.39, "Cr 3d": 0.37, "S 3p": 0.06}}, "structure": {"cell": {"a": 17.903, "b": 3.469, "c": 8.793, "beta": 105.27}, "sites": [["Pb", "2a", 0, 0, 0], ["Cr", "2c", 0, 0, 0.5], ["Cr", "4i", 0.2954, 0, 0.1678], ["Cr", "4i", 0.3387, 0, 0.5176], ["S", "4i", 0.0877, 0, 0.3356], ["S", "4i", 0.1707, 0, 0.9841], ["S", "4i", 0.2396, 0, 0.6591], ["S", "4i", 0.4238, 0, 0.3503]], "relaxed_in": "r²SCAN", "starting_structure": "a guess, made by putting other elements into another crystal's structure, and relaxing or resizing it with learned potentials"}, "ground_state": {"method": "r²SCAN", "program": "our DFT code", "energy_above_hull_meV_per_atom": 0, "magnetic_order": "antiferromagnetic", "kind_of_order_is_decided_in_this_method": false}, "notes_on_the_results": {"notes": ["Part of Pb 6p lies far down, among the s bands, which pull its lower mark down to −10.6 eV, and can pull its centre too, which comes out at −3.40 eV, so neither is given as a value.", "Within 1.5 eV of the Fermi level the density of states, per eV and atom and averaged over about 0.1 eV, is highest (0.87) at +1.15 eV. Within 1.5 eV of the Fermi level it is lowest (0.023) at −0.55 eV.", "The remaining notes are on the crystal's structure and ground state.", "The magnetic order is undecided, since the lowest states are too close to rank with confidence."]}, "run_times": {"this_property": ["Our DFT code, r²SCAN single point with density of states (28 atoms, 10×10×10 k-mesh, 19×19×19 k-mesh for the density of states, spin-polarised): 14 min on 32 vCPUs (Intel Xeon)."]}}